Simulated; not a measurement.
{"formula": "V2Se3", "space_group": "P-1", "property": "magnetic ground state among collinear orders", "method": {"name": "r²SCAN", "program": "dft", "known_error": "On insulators without a U in our tests, it told rightly whether a magnet has a net moment or is an antiferromagnet in 124 of 135, missed measured ordered moments by 0.4 μB on average, and gave an order to 9 of 22 that really have none. Its competing phases and elements may have used one too. Put on one zero, their energies agreed within 0.13 meV per atom in nine of ten, but about one magnetic run in fifty ended in another state."}, "notes": ["The moments are spins alone, and a site's is that within a sphere whose radius is about 0.4 of its atom's shortest bond.", "A label such as V1 counts that element's sites, in the structure's order."], "caution": "Some of these results are doubtful; see the notes after them.", "values": {"magnetic_order": "ferromagnetic", "kind_of_order_is_decided_in_this_method": true, "net_moment_μB_per_formula_unit": 4.0, "magnetisation_T": 0.46, "site_moments_μB": {"V1": 1.81, "V2": 1.85, "V3": 1.82, "V4": 1.97, "Se1": -0.15, "Se2": -0.11, "Se3": -0.08, "Se4": -0.11, "Se5": -0.13, "Se6": -0.13}, "list_of_orders": [{"order": "parallel spins", "energy_meV_per_magnetic_atom": 0}, {"order": "spins opposed in none of the V2–V4 pairs at 3.03 Å, none of the V1–V4 pairs at 3.16 Å, all of the V1–V1 pairs at 3.55 Å, none of the V2–V2 pairs at 3.74 Å, all of the V3–V4 pairs at 4.69 Å and none of the V1–V4 pairs at 4.76 Å", "energy_meV_per_magnetic_atom": 12.1}, {"order": "spins opposed in none of the V2–V4 pairs at 3.03 Å, all of the V1–V4 pairs at 3.16 Å, all of the V1–V1 pairs at 3.55 Å, none of the V2–V2 pairs at 3.74 Å, none of the V3–V4 pairs at 4.69 Å and half of the V1–V4 pairs at 4.76 Å", "energy_meV_per_magnetic_atom": 16.2}, {"order": "spins opposed in all of the V2–V4 pairs at 3.03 Å, none of the V1–V4 pairs at 3.16 Å, none of the V1–V1 pairs at 3.55 Å, none of the V2–V2 pairs at 3.74 Å, half of the V3–V4 pairs at 4.69 Å and half of the V1–V4 pairs at 4.76 Å", "energy_meV_per_magnetic_atom": 35}]}, "structure": {"cell": {"a": 6.916, "b": 7.253, "c": 8.651, "alpha": 90.57, "beta": 104.54, "gamma": 104.71}, "sites": [["V", "2i", 0.0155, 0.2458, 0.0314], ["V", "2i", 0.3016, 0.5485, 0.3259], ["V", "2i", 0.3208, 0.1095, 0.3156], ["V", "2i", 0.3368, 0.3237, 0.8214], ["Se", "2i", 0.033, 0.2515, 0.3186], ["Se", "2i", 0.0572, 0.7703, 0.2811], ["Se", "2i", 0.2738, 0.5675, 0.0252], ["Se", "2i", 0.2783, 0.0674, 0.0203], ["Se", "2i", 0.3884, 0.5906, 0.6355], ["Se", "2i", 0.4241, 0.1147, 0.6292]], "relaxed_in": "r²SCAN", "starting_structure": "a guess, made by putting other elements into another crystal's structure, and relaxing or resizing it with learned potentials"}, "ground_state": {"method": "r²SCAN", "program": "dft", "energy_above_hull_meV_per_atom": 4}, "notes_on_the_results": {"notes": ["By their coarse meshes of k-points, the list's energies can be several meV off.", "This is the lowest state found from 44 collinear starts. The list's distances and energies, per V, are from rougher runs with fewer k-points, on the structure relaxed from parallel spins. With the two compared states relaxed and with the full k-points, the best other state lies 5.4 meV per V higher. The list leaves out further states, from +17.2 up.", "Calculated moments can open a gap as narrow as this crystal's in one that is really a metal, as r²SCAN's do in TaSe₂, though a real gap may also be wider."]}}